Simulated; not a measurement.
{"reaction": "WH3Cl2 + BH3 → WH4Cl + BH2Cl", "what": "Exchange of ligands in the gas: Cl on W changes places with H on the B of BH3.", "about": "One reaction of two uncharged molecules in the gas. The first is a precursor for atomic layer or chemical vapour deposition, a fragment of one or the product of its earlier exchanges, and the other a co-reactant, etchant, by-product or radical that it may meet. Such reactions run where doses overlap, and are only analogues of those on a surface. The reaction was listed by rule, so the same pair may react faster in another way, and its molecules may never have been made. Each is taken as a monomer, though some, such as BH3 and many of Al's, dimerise. Formulas show which atoms are joined, and no multiple bonds.", "method": {"program": "PySCF 2.15.1, in Gaussian basis sets with density fitting. Elements beyond Kr have scalar-relativistic core potentials, and lighter ones no relativity.", "search": "The learned potential OrbMol-v2 searched each molecule's shapes, conformers and spins. It sought the path from random guesses with the bonds half made, and by drawing the free molecules together, and followed each saddle down on both sides. Isomers of one complex are taken to interconvert freely.", "structures": "The lowest few forms of each molecule and the lowest path's saddles were relaxed in ωB97X-D3(BJ), in def2-TZVP with def2-SVP on C and H. So were that path's intermediates, and the reactants' complex and the deepest one where the potential binds them by over 34 kJ/mol, in one whole spin. That functional also gave the harmonic vibrations (by finite differences), the dipoles, the Mayer bond orders and the Hirshfeld charges, whose free atoms are spherical, spin-restricted Hartree–Fock ones.", "energies": "Single points on those structures in def2-TZVPD, with no counterpoise correction. ωB97M-V is the main method, and each molecule has the spin that is lowest in it. Open shells are unrestricted, and so is a singlet saddle, pair's complex or molecule with a partly filled d shell, where ωB97X-D3(BJ) finds that lower. Those states were tested for stability only in that functional, from which the others start. The d⁰ molecules of Cr, Ru and Os were tested too, unless a doubt says otherwise, but are taken as open shells only where all four functionals prefer that by 8 kJ/mol or more, since exact exchange favours it. Other singlet molecules are restricted and untested. r²SCAN has no exact exchange, and usually puts barriers too low. Spin–orbit coupling is left out, but for the levels of free O, OH and halogen atoms, which are from separate first-order PBE0 runs in our DFT code.", "CCSD(T)": "On restricted Hartree–Fock orbitals with a frozen core, in def2-TZVPP, plus MP2's change on going to def2-QZVPP. It isn't extrapolated to a complete basis. Transition metals' outer s and p shells, and the d shells of Ga to Br and In to I, are correlated in these valence bases with no counterpoise correction, which overbinds their saddles and complexes (by up to 26 kJ/mol, or 39%, in a few tests in MP2).", "thermal_terms": "Ideal gases at 1 bar, of rigid rotors with unscaled harmonic vibrations, each in one conformer. The entropy of modes under about 100 cm⁻¹ is damped by Grimme's formula. All the methods share these terms.", "rates": "Transition-state theory from the free reactants over each saddle, with Eckart's tunnelling. That is in series with their meeting, as hard spheres 5 Å across, and with the products' parting, by detailed balance with such a meeting (or for a single product, with its falling apart at kT/h). They're forward rates, in the limit of high pressure, with any complex in a steady state. An error of 10 kJ/mol changes one eightfold at 300 °C. The shared entropies' error can be tenfold too, and isn't in the spread."}, "known_errors": ["Against measurements on small molecules, ωB97M-V missed three of our five marks. Its reaction enthalpies are off by 7 kJ/mol on average (8%) in 27 cases with no transition metal, which passed, and by 20 (24%) in 14 with one, which missed. Its 16 rates of abstraction are off threefold on average, which passed. Its 12 other rates are off twentyfold, and their changes between like cases by 106%, which missed. The worst are its only two of transition metals: Ti(NMe2)4 with NH3 is ten million times too slow, for no known reason, and Fe(CO)4 with H2, which changes spin, 20,000 times too fast. Its 20 activation energies are off by 7 kJ/mol (42%), which missed. In that order CCSD(T), which lacks that Ti case, is off by 6%, 16%, elevenfold, eightfold and 21%. Four more cases have no calculated rate. Nearly all the rates are of silanes and germanes, and none is of Mo, W, Ru, Rh or Ir, nor of an exchange between centres, a silylation, an addition to an oxo or a transfer of O.", "In 47 random cases with a rate, most of them small, a separate search from other random starts gave one over ten times higher in 1 (2%), by 300,000 times, and over ten times lower in 2.", "DFT refines only the potential's lowest saddle for a stage, unless that fails. "], "molecules": {"WH3Cl2": {"spin": "doublet", "reacting_bonds": ["W–Cl 2.24 Å, order 1.19"], "charges_e": ["W +0.41"], "dipole_D": 0.07, "symmetry_number": 2}, "BH3": {"spin": "singlet", "reacting_bonds": ["B–H 1.20 Å, order 0.98"], "charges_e": ["B +0.18"], "dipole_D": 0.0, "symmetry_number": 6}, "WH4Cl": {"spin": "doublet", "reacting_bonds": ["W–H 1.70 Å, order 0.98"], "charges_e": ["W +0.42"], "dipole_D": 0.67, "symmetry_number": 1}, "BH2Cl": {"spin": "singlet", "reacting_bonds": ["B–Cl 1.74 Å, order 1.32"], "charges_e": ["B +0.17"], "dipole_D": 0.64, "symmetry_number": 2}}, "reaction_enthalpy_at_298_K_kJ_mol": {"ωB97M-V": 50.5, "PW6B95-D3(BJ)": 54.0, "PBE0-D3(BJ)": 50.6, "r²SCAN-D4": 53.3, "CCSD(T)": 56.7, "range": "6.2 kJ/mol, 12% of their mean size", "signs": "agree"}, "of_which_zero_point_kJ_mol": -0.7, "reaction_entropy_at_298_K_J_mol_K": 18.4, "ωB97M-V_reaction_free_energy_at_1_bar_kJ_mol": {"100 °C": 43.5, "200 °C": 41.5, "300 °C": 39.5, "400 °C": 37.4}, "paths": [{"whole_spin": "doublet", "tries": 64, "path": "The lowest found. A lower one may exist.", "stages": [{"no_barrier": "On the potential the free reactants can fall together into the products' complex with no barrier. ωB97X-D3(BJ) single points at 17 places on that approach, from +5 to -102 kJ/mol over those molecules in their lowest spins, show none over 4 kJ/mol, though one between two of them wouldn't show, and that functional and basis tend to bind more than ωB97M-V does."}], "lowest_complexes_found": [{"what": "the reactants' complex", "enthalpy_over_the_free_reactants_at_298_K_kJ_mol": {"ωB97M-V": -144.1, "PW6B95-D3(BJ)": -158.1, "PBE0-D3(BJ)": -164.7, "r²SCAN-D4": -161.9, "range": "20.6 kJ/mol, 13% of their mean size", "signs": "agree"}, "entropy_at_298_K_J_mol_K": -147.5, "parting": ["W–Cl 2.26 Å, order 1.17", "B–H 1.29 Å, order 0.58"], "forming": ["W–H 1.91 Å, order 0.37", "B–Cl 3.65 Å, order 0.00"], "other_bonds_between_the_two": ["W–B 2.19 Å, order 0.60", "H–B 1.29 Å, order 0.58"], "charge_on_the_first_reactants_atoms_e": 0.07, "spin_on_them": 0.99}]}], "rates": {"no_saddle": "The methods enter only by the reaction's free energy, so their agreement says nothing of the rate's error.", "°C": [100, 200, 300, 400], "log10_rate_constant_cm3_per_molecule_and_s": {"ωB97M-V": [-15.5, -14.0, -13.0, -12.2], "PW6B95-D3(BJ)": [-16.0, -14.4, -13.3, -12.5], "PBE0-D3(BJ)": [-15.6, -14.0, -13.0, -12.2], "r²SCAN-D4": [-15.9, -14.3, -13.2, -12.4], "CCSD(T)": [-16.4, -14.7, -13.5, -12.7], "range": [0.9, 0.7, 0.5, 0.5]}, "ωB97M-V_log10_chance_per_collision": [-6.3, -4.8, -3.8, -3.1], "ωB97M-V_limited_at_300_°C_by": "the products' parting, so this is only a ceiling, and the need to line up can make the real rate far lower"}, "doubts": ["An open 5d shell has strong spin–orbit coupling, which is left out, and can move these energies by tens of kJ/mol.", "Some of these results are doubtful; see the notes after them."], "notes_on_the_results": {"doubts": ["A complex has an imaginary mode, of 86i cm⁻¹, which is counted as real. A lower structure may lie near.", "At 100 °C and 1 bar a complex's free energy in ωB97M-V is 89 kJ/mol under both the free reactants' and the products'. So once collisions have cooled it the pair can be held there, and the products may come far more slowly than this rate, which counts only free reactants."]}, "run_times": ["search over shapes, conformers and spins, with the learned potential OrbMol-v2, 4 runs (4 to 6 atoms): 12 to 18 s each on 4 vCPUs (AMD EPYC).", "ωB97X-D3(BJ) relaxations and vibrations, and single points in four functionals, in PySCF, 4 runs (6 atoms): 172 to 497 s each on 16 vCPUs (AMD EPYC, Intel Xeon).", "search for forms with the ligands in other places, with the learned potential OrbMol-v2, 2 runs (6 atoms): 26 to 32 s each on 4 vCPUs (AMD EPYC, Intel Xeon).", "ωB97X-D3(BJ) relaxations and vibrations, and single points in four functionals, in PySCF, 2 runs (4 atoms): 14 to 18 s each on 4 vCPUs (AMD EPYC).", "search for a reaction's path, with the learned potential OrbMol-v2 (10 atoms): 213 s on 16 vCPUs (AMD EPYC).", "ωB97X-D3(BJ) single points along a path, in PySCF (10 atoms): 538 s on 8 vCPUs (Intel Xeon).", "ωB97X-D3(BJ) relaxation of a complex, its vibrations, and single points in four functionals, in PySCF (10 atoms): 662 s on 8 vCPUs (AMD EPYC).", "CCSD(T) in a triple-zeta basis, and MP2 in that and a quadruple-zeta one, in PySCF, 2 runs (6 atoms): 167 to 495 s each on 8 vCPUs (AMD EPYC).", "CCSD(T) in a triple-zeta basis, and MP2 in that and a quadruple-zeta one, in PySCF, 2 runs (4 atoms): 5 to 42 s each on 4 vCPUs (AMD EPYC)."]}